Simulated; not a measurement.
{"property": "how strain changes a point defect's energies", "host": "α-Al2O3", "formula": "Al2O3", "defect": "C on a site of O paired with Ga on a site of Al", "symbol": "C_O–Ga_Al", "method": "Plane-wave PAW DFT, in a supercell of 190 sites with one k-point away from Γ, Gaussian smearing of 0.01 eV and no symmetry, at 0 K and without vibrations, dispersion or spin–orbit coupling. Each charge starts from its own lowest site, structure and spin, which a search of many sites, rebonded shapes and random moves had found in r²SCAN and HSE06, without strain and with an older build. HSE06 relaxed the atoms to 0.005 eV/Å without strain, and to 0.01 at each strain of the series. DD-r²SCAN and r²SCAN each moved the atoms again, without strain. Each method has its own lattice and elastic constants, and its cutoff's middle is 510 eV in HSE06, 570 eV in DD-r²SCAN and 570 eV in r²SCAN. DD-r²SCAN is a dielectric-dependent global hybrid on r²SCAN, whose 32.2% of exact exchange is the inverse of r²SCAN's optical permittivity. G₀W₀ gives only the slope of the host's gap, on r²SCAN's orbitals and lattice and among 4×4×4 k-points. Each relaxed cell was searched for lower electronic states, with an open shell's net spin held. A strained one starts from the unstrained structure and magnetic order, so another form may come lower under strain. Dipoles come from the stress less the perfect supercell's, averaged over the defect's own symmetry. Charged formation energies have Kumagai and Oba's correction, with r²SCAN's static permittivity and its slope in the strain. Their dipoles take the band edge's own slope, in place of the program's estimated offset.", "known_error": "Against measurements, and as a share of their mean size, HSE06 missed the volumes of 12 dopants in Si, Ge, GaAs and diamond by 20% on average, the pressure shifts of 16 levels in Si, Ge, GaAs and InP by 19%, and the traceless dipoles of 6 defects in Si and diamond by 26%, with every clear sign right. Most of those levels' shifts are largely the band's own. No other host was checked, and so no oxide or nitride.", "definitions": "Strain and stress are positive in tension. The conventional cell's a lies along x and its b in the plane of x and y, and tensors are listed as xx, yy, zz, yz, xz and xy. The elastic dipole is minus the formation energy's slope in the strain, with the atoms' chemical potentials fixed. The relaxation volume is that energy's slope in the pressure, where 1 Å³ is 6.24 meV/GPa. It's the crystal's change of volume at a fixed number of sites. An atom's listed neighbours are only its nearest, and may leave out bonds that are over about a tenth longer. A charged defect's values depend on where its electrons go, and have the Fermi level tied to the valence band's top unless they name the conduction band. Where a strain splits either edge, dipoles and slopes take its mean, while the series takes the highest valence state and the lowest conduction one. Under biaxial strain the crystal is a film on the named plane with a free face, and under uniaxial stress a bar along the named direction with free sides, both by linear elasticity. Slopes are for the printed orientation under each equivalent plane or direction. The series takes at each sign the one that lowers the energy most, as if the defect could turn. Each charge is oriented and turned by itself, so the difference of two charges' printed slopes needn't be a level's. The values hold only for the printed form and its copies under the host's symmetry. Any form on an unlike site or along an unlike bond wasn't strained, though it can lie close in energy and have slopes of the other sign.", "notes": ["By the search it can also take the charge +2, +3, +4 and +6, at which it wasn't strained.", "All the methods share a supercell and k-point that needn't have the host's symmetry. Where an unpaired electron has nearly equal orbitals to choose from, that can pick one or turn the dipole."], "host_crystal": {"space_group": "R-3c", "a_b_c_Å": {"HSE06": [4.753, 4.753, 12.98], "DD-r²SCAN": [4.719, 4.719, 12.89], "r²SCAN": [4.759, 4.759, 12.996]}, "volume_per_atom_Å3": {"HSE06": 8.46, "DD-r²SCAN": 8.29, "r²SCAN": 8.5}, "bulk_modulus_GPa": {"HSE06": 258, "DD-r²SCAN": 277, "r²SCAN": 255}, "elastic_constants_in_HSE06_GPa": {"C11": 500, "C12": 166, "C13": 121, "C14": 21, "C24": -21, "C33": 503, "C44": 150, "C56": 21, "C66": 167}, "band_gap_eV": {"HSE06": 8.17, "DD-r²SCAN": 10.51, "r²SCAN": 7.15}, "gap_under_pressure_meV_per_GPa": {"HSE06": 51.3, "DD-r²SCAN": 50.2, "r²SCAN": 49.6, "G₀W₀": 56.8}, "dipole_to_add_per_unit_charge_for_the_conduction_band_in_HSE06_eV": [17.6, 17.6, 5.3, 0.0, 0.0, 0.0]}, "states": [{"charge": 0, "net_spin_μB": 2, "structure_in_HSE06": {"point_group_within_0.04_Å": "1", "in_words": "One Ga has 1 C at 1.90 Å and 5 O at 1.90 to 2.11 Å, and lies on a site of Al, which in the perfect crystal has 6 neighbours at a mean 1.91 Å. One C has 1 Ga at 1.90 Å and 3 Al at 1.94 to 2.12 Å, and lies on a site of O, which in the perfect crystal has 4 neighbours at a mean 1.91 Å. The largest moments, in μB, are 1.16 on C, 0.10 on Al and 0.10 on Al.", "nearest_atoms_Å": ["C -0.42 0.74 0.42", "Ga 0.42 -0.74 -0.42", "O 2.13 -0.81 0.41", "O -0.60 -2.14 0.41", "Al -2.13 0.72 1.35", "O 1.14 -1.96 -1.79", "Al 0.31 2.11 1.80", "O -1.12 -0.72 -1.84", "O 1.14 0.62 -1.88", "Al 0.43 2.07 -0.99"]}, "Bader_charges_and_volumes_in_HSE06": "Ga +1.90 e and 6.9 Å³; C -1.46 e and 13.3 Å³; the perfect host's Al +2.59 e and 3.1 Å³; the perfect host's O -1.72 e and 12.0 Å³", "elastic_dipole_eV": {"HSE06": [13.9, 10.6, 15.0, 1.8, -4.4, -1.6], "DD-r²SCAN": [14.6, 11.2, 15.8, 2.0, -4.9, -1.7], "r²SCAN": [13.8, 10.4, 14.7, 1.7, -4.3, -1.6]}, "relaxation_volume_Å3": {"HSE06": 8.2, "DD-r²SCAN": 8.1, "r²SCAN": 8.2}, "slopes_of_the_formation_energy": {"meV_per_%_of_biaxial_strain": {"(0 0 1)": {"HSE06": -173, "DD-r²SCAN": -182, "r²SCAN": -173}}, "meV_per_%_of_strain_under_uniaxial_stress": {"[1 0 0]": {"HSE06": -79, "DD-r²SCAN": -82, "r²SCAN": -79}, "[0 1 0]": {"HSE06": -62, "DD-r²SCAN": -66, "r²SCAN": -63}, "[1 1 0]": {"HSE06": -41, "DD-r²SCAN": -44, "r²SCAN": -41}}}}, {"charge": -1, "net_spin_μB": 1, "structure_in_HSE06": {"point_group_within_0.04_Å": "1", "in_words": "One Ga has 1 C at 1.86 Å and 5 O at 1.92 to 2.19 Å, and lies on a site of Al, which in the perfect crystal has 6 neighbours at a mean 1.91 Å. One C has 1 Ga at 1.86 Å and 3 Al at 1.89 to 1.98 Å, and lies on a site of O, which in the perfect crystal has 4 neighbours at a mean 1.91 Å. The largest moments, in μB, are 0.58 on C.", "nearest_atoms_Å": ["C -0.38 0.76 0.37", "Ga 0.38 -0.76 -0.37", "Al -2.04 0.61 1.25", "O -0.59 -2.24 0.39", "O 2.15 -0.87 0.39", "Al 0.32 2.06 1.68", "Al 0.47 1.97 -0.94", "O 1.15 -2.01 -1.80", "O -1.11 -0.80 -1.88", "O 1.18 0.56 -1.92"]}, "Bader_charges_and_volumes_in_HSE06": "Ga +1.83 e and 7.3 Å³; C -2.02 e and 13.9 Å³", "elastic_dipole_eV": {"HSE06": [19.4, 19.2, 8.8, 1.3, -3.6, 1.3], "DD-r²SCAN": [20.2, 20.0, 9.3, 1.4, -3.9, 1.4], "r²SCAN": [19.2, 18.9, 8.3, 1.2, -3.5, 1.3]}, "relaxation_volume_Å3": {"HSE06": 9.7, "DD-r²SCAN": 9.4, "r²SCAN": 9.6}, "relaxation_volume_with_the_Fermi_level_at_the_conduction_band_Å3": {"HSE06": 1.5, "DD-r²SCAN": 1.4, "r²SCAN": 1.6}, "slopes_of_the_formation_energy": {"meV_per_%_of_biaxial_strain": {"(0 0 1)": {"HSE06": -345, "DD-r²SCAN": -358, "r²SCAN": -342}}, "meV_per_%_of_strain_under_uniaxial_stress": {"[1 0 0]": {"HSE06": -120, "DD-r²SCAN": -125, "r²SCAN": -120}, "[0 1 0]": {"HSE06": -101, "DD-r²SCAN": -105, "r²SCAN": -100}, "[1 1 0]": {"HSE06": -142, "DD-r²SCAN": -149, "r²SCAN": -142}}}}, {"charge": -2, "net_spin_μB": 0, "structure_in_HSE06": {"point_group_within_0.1_Å": "1", "in_words": "One C has 1 Ga at 1.86 Å and 4 Al at 1.88 to 2.01 Å, and lies 0.21 Å from a site of O, which in the perfect crystal has 4 neighbours at a mean 1.91 Å. One Ga has 1 C at 1.86 Å, 2 O at 1.90 to 1.92 Å, 1 O at 2.08 Å and 1 O at 2.23 Å, and lies 0.19 Å from a site of Al, which in the perfect crystal has 6 neighbours at a mean 1.91 Å. One Al lies between the sites, with 3 O at 1.77 to 1.84 Å and 1 C at 1.99 Å. A site of Al, which in the perfect crystal has 6 neighbours at a mean 1.91 Å, is empty, with 3 O at 1.87 to 1.94 Å and 3 O at 2.11 to 2.12 Å from its middle.", "nearest_atoms_Å": ["C -0.16 -0.64 1.22", "Ga 1.63 -0.65 0.70", "Al -0.70 0.57 -0.27", "O 0.95 0.75 -0.90", "O -1.81 -0.71 -0.84", "O -1.49 2.17 -0.69", "Al -0.78 0.74 2.33", "O 2.61 -2.12 1.38", "O 2.42 0.96 1.39", "Al -0.73 -2.07 0.01", "Al -0.81 -1.94 2.60", "O 3.07 -0.67 -0.80", "O 0.00 -0.61 -3.08", "O -2.33 0.72 -3.08", "O -0.02 2.07 -3.09"]}, "Bader_charges_and_volumes_in_HSE06": "C -2.70 e and 14.2 Å³; Ga +1.77 e and 7.6 Å³; Al +2.53 e and 3.4 Å³", "elastic_dipole_eV": {"HSE06": [31.9, 28.2, 13.0, 4.0, -1.0, 0.8], "DD-r²SCAN": [33.4, 29.4, 13.5, 4.2, -1.2, 0.9], "r²SCAN": [31.5, 27.7, 12.0, 4.0, -1.1, 0.9]}, "relaxation_volume_Å3": {"HSE06": 14.9, "DD-r²SCAN": 14.5, "r²SCAN": 14.7}, "relaxation_volume_with_the_Fermi_level_at_the_conduction_band_Å3": {"HSE06": -1.5, "DD-r²SCAN": -1.6, "r²SCAN": -1.2}, "slopes_of_the_formation_energy": {"meV_per_%_of_biaxial_strain": {"(0 0 1)": {"HSE06": -538, "DD-r²SCAN": -562, "r²SCAN": -536}}, "meV_per_%_of_strain_under_uniaxial_stress": {"[1 0 0]": {"HSE06": -206, "DD-r²SCAN": -217, "r²SCAN": -206}, "[0 1 0]": {"HSE06": -169, "DD-r²SCAN": -177, "r²SCAN": -169}, "[1 1 0]": {"HSE06": -191, "DD-r²SCAN": -201, "r²SCAN": -193}}}}], "levels": [{"transition": "(0/-1)", "above_the_valence_band_eV": {"HSE06": 3.46, "DD-r²SCAN": 4.64, "r²SCAN": 2.72}, "growth_of_its_distance_from_the_valence_band_meV_per_GPa": {"HSE06": 9, "DD-r²SCAN": 9, "r²SCAN": 9}, "growth_of_its_distance_from_the_conduction_band_meV_per_GPa": {"HSE06": 42, "DD-r²SCAN": 42, "r²SCAN": 41}}, {"transition": "(-1/-2)", "above_the_valence_band_eV": {"HSE06": 5.25, "DD-r²SCAN": 6.64, "r²SCAN": 4.58}, "growth_of_its_distance_from_the_valence_band_meV_per_GPa": {"HSE06": 33, "DD-r²SCAN": 31, "r²SCAN": 32}, "growth_of_its_distance_from_the_conduction_band_meV_per_GPa": {"HSE06": 19, "DD-r²SCAN": 19, "r²SCAN": 18}}], "agreement_of_the_methods": "Each of the defect's volumes and slopes has 3 methods. Of the 21 that aren't close to zero, they agree on every sign, and their range is a median 5% of the largest size. They agree on the order of the charges' volumes.", "series_in_HSE06": {"hydrostatic_pressure": {"volume_change_%": [-1.5, 0.0, 1.5], "pressure_GPa": [3.99, 0.0, -3.74], "band_gap_eV": [8.369, 8.17, 7.973], "charge_0": {"change_in_formation_energy_meV": [201, 0, -197], "mean_distance_from_Ga_to_its_1_nearest_C_Å": [1.892, 1.9, 1.908], "mean_distance_from_C_to_its_1_nearest_Ga_Å": [1.892, 1.9, 1.908]}, "charge_-1": {"change_in_formation_energy_meV": [236, 0, -232], "mean_distance_from_Ga_to_its_1_nearest_C_Å": [1.85, 1.858, 1.866], "mean_distance_from_C_to_its_1_nearest_Ga_Å": [1.85, 1.858, 1.866]}, "charge_-2": {"change_in_formation_energy_meV": [358, 0, -357], "mean_distance_from_C_to_its_1_nearest_Ga_Å": [1.855, 1.863, 1.872], "mean_distance_from_Ga_to_its_1_nearest_C_Å": [1.855, 1.863, 1.872]}, "(0/-1)_above_the_valence_band_eV": [3.494, 3.46, 3.425], "(-1/-2)_above_the_valence_band_eV": [5.371, 5.248, 5.123]}, "biaxial_strain_on_(0 0 1)": {"strain_%": [-2.0, -1.0, 0.0, 1.0, 2.0], "stress_GPa": [-13.01, -6.29, 0.0, 5.88, 11.37], "volume_change_per_unit_strain": 1.52, "band_gap_eV": [8.594, 8.408, 8.17, 7.843, 7.519], "rise_of_the_valence_top_beyond_its_mean_slope_meV": [222, 88, 0, -2, -6], "charge_0": {"change_in_formation_energy_meV": [332, 170, 0, -177, -361], "mean_distance_from_Ga_to_its_1_nearest_C_Å": [1.891, 1.895, 1.9, 1.903, 1.906], "mean_distance_from_C_to_its_1_nearest_Ga_Å": [1.891, 1.895, 1.9, 1.903, 1.906]}, "charge_-1": {"change_in_formation_energy_meV": [466, 257, 0, -343, -683], "mean_distance_from_Ga_to_its_1_nearest_C_Å": [1.84, 1.849, 1.858, 1.867, 1.877], "mean_distance_from_C_to_its_1_nearest_Ga_Å": [1.84, 1.849, 1.858, 1.867, 1.877]}, "charge_-2": {"change_in_formation_energy_meV": [631, 363, 0, -535, -1063], "mean_distance_from_C_to_its_1_nearest_Ga_Å": [1.844, 1.854, 1.863, 1.873, 1.884], "mean_distance_from_Ga_to_its_1_nearest_C_Å": [1.844, 1.854, 1.863, 1.873, 1.884]}, "(0/-1)_above_the_valence_band_eV": [3.594, 3.547, 3.46, 3.294, 3.138], "(-1/-2)_above_the_valence_band_eV": [5.413, 5.354, 5.248, 5.057, 4.868]}, "uniaxial_stress_along_[1 0 0]_unless_another_is_named": {"strain_%": [-1.0, 0.0, 1.0], "stress_GPa": [-4.3, 0.0, 4.23], "volume_change_per_unit_strain": 0.53, "band_gap_eV": [8.242, 8.17, 8.053], "rise_of_the_valence_top_beyond_its_mean_slope_meV": [40, 0, 0], "charge_0": {"direction": ["[1 1 0]", null, "[1 0 0]"], "change_in_formation_energy_meV": [40, 0, -80], "mean_distance_from_Ga_to_its_1_nearest_C_Å": [1.901, 1.9, 1.903], "mean_distance_from_C_to_its_1_nearest_Ga_Å": [1.901, 1.9, 1.903]}, "charge_-1": {"direction": ["[0 1 0]", null, "[1 1 0]"], "change_in_formation_energy_meV": [60, 0, -142], "mean_distance_from_Ga_to_its_1_nearest_C_Å": [1.852, 1.858, 1.86], "mean_distance_from_C_to_its_1_nearest_Ga_Å": [1.852, 1.858, 1.86]}, "charge_-2": {"direction": ["[0 1 0]", null, "[1 0 0]"], "change_in_formation_energy_meV": [88, 0, -208], "mean_distance_from_C_to_its_1_nearest_Ga_Å": [1.862, 1.863, 1.871], "mean_distance_from_Ga_to_its_1_nearest_C_Å": [1.862, 1.863, 1.871]}, "(0/-1)_above_the_valence_band_eV": [3.48, 3.46, 3.398], "(-1/-2)_above_the_valence_band_eV": [5.277, 5.248, 5.182]}}, "run_times": ["HSE06 relaxation and search for lower states of the perfect supercell, in the DFT code (190 atoms): 35 s on one H200.", "HSE06 relaxation and search for lower states, in the DFT code, 3 runs (190 atoms): 27 to 30 s each on one H100.", "HSE06 relaxations and searches for lower states under strain of the perfect supercell, in the DFT code (190 atoms): 43 s on one H100.", "HSE06 relaxations and searches for lower states under strain of the perfect supercell, in the DFT code, 4 runs (190 atoms): 38 to 74 s each on one H200.", "HSE06 relaxations and searches for lower states under strain, in the DFT code, 3 runs (190 atoms): 182 to 200 s each on one H100.", "DD-r²SCAN relaxation and search for lower states of the perfect supercell, in the DFT code (190 atoms): 36 s on one H200.", "DD-r²SCAN relaxation and search for lower states, in the DFT code, 3 runs (190 atoms): 35 to 44 s each on one H100.", "r²SCAN relaxation and search for lower states of the perfect supercell, in the DFT code (190 atoms): 118 s on 8 vCPUs (AMD EPYC).", "r²SCAN relaxation and search for lower states, in the DFT code, 3 runs (190 atoms): 130 to 328 s each on 8 vCPUs (AMD EPYC 9755)."]}